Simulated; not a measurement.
{"material": "P4/mmm TiAlN₂(001) [rock salt (100)] on I4/mmm Bi₂O₂Se(103)", "family": "metals on semiconductors and insulators", "design": {"substrate": "Bi2O2Se", "film": "TiAlN2", "fit": 1}, "method": "One abrupt interface between two stoichiometric slabs in vacuum, at 0 K, with the film strained to the substrate. Indices are on the axes of each space group's standard setting. Each crystal was relaxed beforehand in r²SCAN+rVV10 in VASP. The learned potential PET-MAD ranked its faces and endings, and with D3 chose the arrangement, and but for magnetic metals and some other magnets set the film's thinning and inner displacements and each slab's far face, which DFT holds as they are. r²SCAN+rVV10 in our DFT code (PAW, 480 eV, dipole correction) relaxed up to 6 Å on each side of the interface, and the same atoms of each slab alone, for up to three pairs of endings. The values are those of the pair with the highest work of separation less the cost of its two cuts, which is the potential's less what the bare slabs gain in DFT. Band edges are those of the unstrained bulk crystals in HSE06, plus any spin–orbit shift, lined up by the atoms' potentials in each slab's middle, and followed to the interface along any field there. The spin–orbit shifts of Bi₂O₂Se are HSE06's own, on that build. They're how far the whole zone's edges move, against the mean potential, when the coupling is turned on.", "check_against_measurements": {"summary": "The barriers were compared with published measurements on 249 pairs, whatever face was measured and with a pair's two barriers related by its measured gap, and were 0.45 eV off for electrons and 0.53 for holes (root mean square), with the largest misses on wide gaps. Their differences between two substrates under one metal beat predicting none, though for electrons only narrowly without the gaps of over 5 eV, but those between two metals on one substrate didn't: they were 0.44 eV off against 0.38, though 70% of those measured at 0.2 eV or more had the right sign. The works were compared with those of 62 pairs, mostly from liquid drops on ceramics or glass and then raised by 28% (the median by which the solid metals' calculated surface energies exceed their liquids' measured surface tensions), and were 0.76 J/m² too high on average, most of all on nitrides, SiC and diamond, and their differences were worse than predicting none (1.04 against 0.54 J/m²). The dipole is unchecked. Where two metals' barriers were calculated to differ by 0.65 eV or more, the measured difference was typically a third of that, so a ranking of metals is the calculation's, and may not hold in real contacts. The 25 electron barriers that were calculated at 0.6 eV or less, with 1.5 eV or more for holes, were 0.5 eV too low on average. About a fifth of the library was added after this comparison: most of its magnets, ordered alloys and semimetals, every crystal of over 24 atoms, and those with Pr, Nd or a noble gas. Eleven electron barriers with those metals, seven of them Cr's, were then 0.77 eV off, or 0.43 without Cr on BN, which was 2.2 eV too low. Three more were stopped unfinished.", "properties": {"electron barrier": {"bar": "missed, with an error in a change of substrate of 0.63 eV, against a bar of 0.40 and 1.31 for predicting no change", "least_change_taken_as_resolved": "0.65 eV"}, "hole barrier": {"bar": "missed, with an error in a change of substrate of 0.80 eV, against a bar of 0.40 and 1.71 for predicting no change", "least_change_taken_as_resolved": "0.8 eV"}}, "failed": {"a barrier's change between two metals on one substrate": "an error of 0.44 eV, against a bar of 0.40 and 0.38 for predicting no change", "work of separation": "an error in a change of 1.04 J/m², against a bar of 0.45 and 0.54 for predicting no change"}}, "known_limit": "Against measurements of liquid metals on crystals with a gap, this method's works of separation did worse than predicting no change. They are those of ideal, clean faces, and can be many times the measured ones, above all on diamond, SiC and nitrides. Our DFT code often warns that a k-mesh, which is shifted off Γ, lacks the crystal's symmetry. For 107 bulk crystals with that warning, the HSE06 gaps were within 0.1 eV of VASP's. Its effect on the slabs is untested.", "warnings": ["Under this face, TiAlN₂'s ordered cell has planes with unlike shares of Al and Ti, where a random alloy's are alike. So its bare levels and the values belong to this ordering and ending, and needn't be the alloy's.", "TiAlN₂ is a small ordered cell, which stands for a crystal whose mixed atoms are usually disordered.", "Nothing tests how far the two crystals would react in time, or whether this interface could be grown. Other faces, endings or oxygen contents can give very different values."], "caution": "Some of these results are doubtful; see the notes after them.", "substrate": {"formula": "Bi2O2Se", "space_group": "I4/mmm", "lattice_lengths_A": [3.884, 3.884, 12.224], "face": "(103)", "cells_in_the_ending": 1, "outer_planes_before_relaxing": "O, BiSe at 0.6 Å, Bi at 0.9 Å, O at 1.4 Å", "on_the_relaxed_bare_face": "each element's outermost atom lies at a depth of 0.0 Å for O, 0.6 Å for Bi and 0.8 Å for Se", "hse06_gap_eV": 0.86, "r2scan_rvv10_gap_without_spin_orbit_coupling_eV": 0.85, "spin_orbit_coupling_included": true, "bare_ionisation_energy_eV": 5.46, "bare_electron_affinity_eV": 4.61}, "film": {"formula": "TiAlN2", "space_group": "P4/mmm", "lattice_lengths_A": [2.923, 2.923, 4.207], "face": "(001)", "cells_in_the_ending": 1, "outer_planes_before_relaxing": "TiN, AlN at 2.1 Å", "on_the_relaxed_bare_face": "each element's outermost atom lies at a depth of 0.0 Å for N, 0.1 Å for Ti and 2.1 Å for Al", "note": "The lattice lengths are the unstrained crystal's, and the bare levels the strained film's.", "bare_work_function_eV": 1.64}, "fit": "12 cells of TiAlN₂(001) on 3 of Bi₂O₂Se(103), with [3-20] along [3-3-1], in 98.4 Å² and 264 atoms; the film is strained by −0.3% and −3.7% in the plane and +1.9% along its normal", "values": {"electron_barrier_eV": null, "hole_barrier_eV": null, "work_of_separation_J_per_m2": 1.94, "shortest_distance_across_A": 1.8, "interface_dipole_eV": null}, "standard_errors": {"electron_barrier_eV": null, "hole_barrier_eV": null, "interface_dipole_eV": null}, "definitions": {"electron_barrier_eV": "The substrate's conduction edge less the Fermi level.", "hole_barrier_eV": "The Fermi level less the substrate's valence edge.", "work_of_separation_J_per_m2": "The energy to part the interface into two relaxed slabs, with the film still strained.", "shortest_distance_across_A": "The shortest distance between an atom of the substrate and one of the film.", "interface_dipole_eV": "How far joining raises the film's levels against the substrate's, from where a common vacuum level puts them.", "standard_errors": "Rough allowances for tied endings, a field in a slab, charge in r²SCAN's bands or a semimetal's gap on the k-mesh. They aren't statistical, and leave out the method's own error."}, "search": ["the learned potential PET-MAD, with D3's dispersion, relaxed 32 placings of 2 pairs of endings, and has a work of separation of 1.78 J/m² for this one", "Bi₂O₂Se ends, before relaxing and in one cell of its face, in O, BiSe at 0.6 Å, Bi at 0.9 Å, O at 1.4 Å", "TiAlN₂ ends, before relaxing and in one cell of its face, in TiN, AlN at 2.1 Å", "TiAlN₂'s indices are on its ordered cell's axes, and its (001) is the (100) face of its parent rock salt"], "other_endings": null, "bonding": "shortest distance across 1.80 Å (Ti–O, the film's atom first); contacts within 1.17 times their covalent radii and 0.7 Å of both atoms' shortest: Ti–O 3.0 per nm² at 1.80–1.84 Å, Ti–Se 3.0 per nm² at 2.57–2.70 Å, Ti–Bi 6.1 per nm² at 2.96–3.55 Å", "structure": {"cell_A": [[-5.827, -8.444, 0.0], [5.827, -8.444, 0.0], [0.0, 0.0, 48.0]], "symbols": "O Bi Se Bi O O Bi Se Bi O O Bi Se Bi O O Bi Se Bi O O Bi Se Bi O O Bi Se Bi O O Bi Se Bi O O Bi Se Bi O O Bi Se Bi O O Bi Se Bi O O Bi Se Bi O O Bi Se Bi O O Bi Se Bi O O Bi Se Bi O O Bi Se Bi O O Bi Se Bi O O Bi Se Bi O O Bi Se Bi O O Bi Se Bi O O Bi Se Bi O O Bi Se Bi O O Bi Se Bi O O Bi Se Bi O O Bi Se Bi O Al N Ti N Al N Ti N Al N Ti N Al N Ti N Al N Ti N Al N Ti N Al N Ti N Al N Ti N Al N Ti N Al N Ti N Al N Ti N Al N Ti N Al N Ti N Al N Ti N Al N Ti N Al N Ti N Al N Ti N Al N Ti N Al N Ti N Al N Ti N Al N Ti N Al N Ti N Al N Ti N Al N Ti N Al N Ti N Al N Ti N Al N Ti N Al N Ti N Al N Ti N Al N Ti N Al N Ti N Al N Ti N Al N Ti N Al N Ti N Al N Ti N Al N Ti N", "substrate_atoms": 120, "positions_from_the_learned_potential_A": [[-0.03, -1.76, 6.97], [-0.02, -4.0, 7.5], [-1.95, -6.45, 7.76], [3.8, -9.37, 7.8], [-1.96, -3.07, 8.3], [-0.01, -4.31, 9.69], [-0.0, -6.6, 10.09], [0.03, -0.81, 10.32], [-1.95, -3.46, 10.64], [-1.95, -5.65, 11.11], [-0.0, -7.04, 12.48], [3.88, -9.29, 13.01], [-0.0, -3.49, 13.18], [-1.94, -6.13, 13.35], [-1.94, -8.38, 13.88], [3.88, -9.72, 15.29], [-1.94, -3.53, 15.82], [-0.0, -6.17, 15.99], [-0.0, -0.36, 16.16], [-0.0, -2.62, 16.69], [-1.94, -3.96, 18.1], [-1.94, -6.21, 18.63], [3.88, -8.85, 18.8], [-0.0, -3.04, 18.97], [-0.0, -5.3, 19.5], [-1.94, -6.64, 20.91], [-0.0, -0.44, 21.45], [-1.94, -3.08, 21.61], [-0.0, -5.72, 21.78], [-0.0, -7.98, 22.32], [-0.04, -0.86, 23.77], [0.04, -3.08, 24.14], [-1.86, -5.86, 24.55], [0.04, -8.46, 24.53], [3.89, -10.74, 25.17], [0.1, -3.64, 26.47], [0.03, -5.9, 26.83], [-1.41, -8.5, 27.6], [3.82, -11.25, 27.31], [-1.34, -5.05, 28.28], [-1.97, -10.2, 6.97], [-1.97, -12.44, 7.5], [1.93, -6.45, 7.76], [-3.96, -9.37, 7.8], [1.92, -3.07, 8.3], [-1.95, -12.75, 9.69], [3.88, -6.6, 10.09], [-1.92, -9.25, 10.32], [1.93, -3.46, 10.64], [1.93, -5.65, 11.11], [3.88, -7.04, 12.48], [-3.88, -9.29, 13.01], [-1.94, -11.93, 13.18], [1.94, -6.13, 13.35], [1.94, -8.38, 13.88], [-3.88, -9.72, 15.29], [1.94, -3.53, 15.82], [3.88, -6.17, 15.99], [-1.94, -8.81, 16.16], [-1.94, -11.06, 16.69], [1.94, -3.96, 18.1], [1.94, -6.21, 18.63], [-3.88, -8.85, 18.8], [-1.94, -11.49, 18.97], [-1.94, -13.74, 19.5], [1.94, -6.64, 20.91], [-1.94, -8.89, 21.45], [1.94, -3.08, 21.61], [3.88, -5.72, 21.78], [3.88, -7.98, 22.32], [-1.9, -9.3, 23.78], [-1.97, -11.52, 24.14], [1.94, -5.83, 24.42], [3.85, -8.46, 24.53], [-3.88, -10.57, 25.18], [-2.04, -12.08, 26.47], [3.86, -5.9, 26.83], [1.94, -8.81, 27.54], [-3.88, -11.23, 27.27], [1.94, -5.02, 28.12], [1.91, -10.2, 6.97], [1.92, -12.44, 7.5], [-0.01, -14.9, 7.76], [-0.08, -9.37, 7.8], [-0.02, -11.51, 8.3], [1.93, -12.75, 9.69], [-3.89, -6.6, 10.09], [1.97, -9.25, 10.32], [-0.01, -11.91, 10.64], [-0.01, -14.09, 11.11], [-3.88, -7.04, 12.48], [-0.0, -9.29, 13.01], [1.94, -11.93, 13.18], [-0.0, -14.57, 13.35], [-0.0, -16.82, 13.88], [-0.0, -9.72, 15.29], [-0.0, -11.97, 15.82], [-3.88, -6.17, 15.99], [1.94, -8.81, 16.16], [1.94, -11.06, 16.69], [-0.0, -12.4, 18.1], [-0.0, -14.65, 18.63], [-0.0, -8.85, 18.8], [1.94, -11.49, 18.97], [1.94, -13.74, 19.5], [-0.0, -15.08, 20.91], [1.94, -8.89, 21.45], [-0.0, -11.53, 21.61], [-3.88, -5.72, 21.78], [-3.88, -7.98, 22.32], [1.95, -9.42, 23.74], [1.95, -11.72, 24.3], [-0.08, -14.3, 24.55], [-3.88, -8.22, 24.6], [-0.0, -10.75, 25.17], [1.95, -12.12, 26.56], [-3.88, -7.21, 27.63], [5.3, -8.5, 27.6], [0.07, -11.25, 27.32], [-0.6, -13.5, 28.28], [0.49, -3.76, 40.95], [-0.97, -2.35, 41.03], [-0.97, -2.35, 38.84], [0.49, -3.76, 38.84], [0.49, -3.76, 36.72], [-0.97, -2.35, 36.72], [-0.97, -2.36, 34.61], [0.49, -3.76, 34.63], [0.5, -3.83, 32.45], [-0.96, -2.36, 32.52], [-0.96, -2.34, 30.52], [0.48, -3.76, 30.43], [-2.42, -9.39, 40.95], [-3.88, -7.98, 41.03], [-3.88, -7.98, 38.84], [-2.42, -9.39, 38.84], [-2.42, -9.39, 36.72], [-3.88, -7.98, 36.72], [-3.88, -7.98, 34.61], [-2.42, -9.39, 34.62], [-2.42, -9.37, 32.52], [-3.88, -7.98, 32.55], [-3.88, -7.99, 30.41], [-2.44, -9.4, 30.52], [0.49, -0.94, 40.95], [4.86, -7.98, 41.03], [4.86, -7.98, 38.84], [0.49, -0.95, 38.84], [0.49, -0.95, 36.72], [4.86, -7.98, 36.72], [4.85, -7.98, 34.61], [0.49, -0.95, 34.62], [0.48, -0.92, 32.52], [4.83, -7.97, 32.5], [4.87, -8.01, 30.31], [0.5, -0.96, 30.52], [3.4, -9.39, 40.95], [1.94, -7.98, 41.03], [1.95, -7.98, 38.84], [3.4, -9.39, 38.84], [3.4, -9.39, 36.72], [1.95, -7.98, 36.72], [1.95, -7.97, 34.61], [3.4, -9.39, 34.62], [3.39, -9.35, 32.49], [1.94, -7.96, 32.47], [1.94, -8.03, 30.2], [3.41, -9.4, 30.48], [-2.42, -6.57, 40.95], [1.94, -13.61, 41.03], [1.95, -13.61, 38.84], [-2.42, -6.58, 38.84], [-2.42, -6.58, 36.72], [1.95, -13.61, 36.72], [1.95, -13.61, 34.61], [-2.42, -6.58, 34.63], [-2.39, -6.57, 32.48], [1.94, -13.61, 32.52], [1.94, -13.63, 30.44], [-2.41, -6.57, 30.53], [0.49, -15.02, 40.95], [-0.97, -13.61, 41.03], [-0.97, -13.61, 38.84], [0.49, -15.02, 38.84], [0.49, -15.02, 36.72], [-0.97, -13.61, 36.72], [-0.98, -13.62, 34.61], [0.48, -15.02, 34.63], [0.45, -15.02, 32.48], [-0.99, -13.62, 32.52], [-0.93, -13.6, 30.12], [0.46, -15.02, 30.53], [3.4, -6.57, 40.95], [1.94, -5.17, 41.03], [1.95, -5.17, 38.84], [3.4, -6.58, 38.84], [3.4, -6.58, 36.72], [1.95, -5.17, 36.72], [1.95, -5.18, 34.61], [3.4, -6.58, 34.66], [3.39, -6.56, 32.36], [1.94, -5.19, 32.5], [1.94, -5.16, 30.04], [3.4, -6.58, 30.34], [-2.42, -3.76, 40.95], [1.94, -10.8, 41.03], [1.95, -10.8, 38.84], [-2.42, -3.76, 38.84], [-2.42, -3.76, 36.72], [1.95, -10.8, 36.72], [1.95, -10.79, 34.61], [-2.42, -3.76, 34.62], [-2.4, -3.79, 32.49], [1.94, -10.79, 32.52], [1.94, -10.78, 30.5], [-2.44, -3.75, 30.48], [0.49, -12.2, 40.95], [-0.97, -10.8, 41.03], [-0.97, -10.8, 38.84], [0.49, -12.21, 38.84], [0.49, -12.21, 36.72], [-0.97, -10.8, 36.72], [-0.97, -10.8, 34.61], [0.49, -12.21, 34.62], [0.47, -12.23, 32.49], [-0.98, -10.81, 32.52], [-0.98, -10.79, 30.52], [0.5, -12.19, 30.48], [-2.42, -12.2, 40.95], [-3.88, -10.8, 41.03], [-3.88, -10.8, 38.84], [-2.42, -12.21, 38.84], [-2.42, -12.21, 36.72], [-3.88, -10.8, 36.72], [-3.88, -10.81, 34.61], [-2.43, -12.21, 34.63], [-2.43, -12.27, 32.45], [-3.88, -10.82, 32.52], [-3.88, -10.79, 30.53], [-2.42, -12.21, 30.43], [0.49, -9.39, 40.95], [-0.97, -7.98, 41.03], [-0.97, -7.98, 38.84], [0.49, -9.39, 38.84], [0.49, -9.39, 36.72], [-0.97, -7.98, 36.72], [-0.96, -7.98, 34.61], [0.49, -9.39, 34.62], [0.5, -9.34, 32.49], [-0.95, -7.97, 32.5], [-0.99, -8.0, 30.31], [0.47, -9.4, 30.48], [0.49, -6.57, 40.95], [-0.97, -5.17, 41.03], [-0.97, -5.17, 38.84], [0.49, -6.58, 38.84], [0.49, -6.58, 36.72], [-0.97, -5.17, 36.72], [-0.95, -5.17, 34.61], [0.49, -6.58, 34.66], [0.5, -6.56, 32.36], [-0.95, -5.17, 32.52], [-1.02, -5.16, 30.12], [0.48, -6.57, 30.34]], "relaxed_positions_A": [[-0.03, -1.76, 6.97], [-0.02, -4.0, 7.5], [-1.95, -6.45, 7.76], [3.8, -9.37, 7.8], [-1.96, -3.07, 8.3], [-0.01, -4.31, 9.69], [-0.0, -6.6, 10.09], [0.03, -0.81, 10.32], [-1.95, -3.46, 10.64], [-1.95, -5.65, 11.11], [0.0, -7.04, 12.48], [3.88, -9.29, 13.01], [0.0, -3.49, 13.18], [-1.94, -6.13, 13.35], [-1.94, -8.38, 13.88], [3.88, -9.72, 15.29], [-1.94, -3.53, 15.82], [0.0, -6.17, 15.99], [0.0, -0.36, 16.16], [0.0, -2.62, 16.69], [-1.94, -3.96, 18.1], [-1.94, -6.21, 18.63], [3.88, -8.85, 18.8], [0.0, -3.04, 18.97], [0.0, -5.3, 19.5], [-1.94, -6.64, 20.91], [0.0, -0.44, 21.45], [-1.94, -3.08, 21.61], [0.0, -5.72, 21.78], [0.0, -7.98, 22.32], [-0.07, -0.82, 23.75], [0.11, -3.08, 24.2], [-1.88, -5.96, 24.49], [0.06, -8.45, 24.52], [3.9, -10.58, 25.23], [-0.08, -3.69, 26.39], [0.05, -5.75, 26.81], [-1.2, -8.81, 27.86], [3.93, -11.2, 27.32], [-1.32, -5.1, 28.38], [-1.97, -10.2, 6.97], [-1.97, -12.44, 7.5], [1.93, -6.45, 7.76], [-3.96, -9.37, 7.8], [1.92, -3.07, 8.3], [-1.95, -12.75, 9.69], [3.88, -6.6, 10.09], [-1.92, -9.25, 10.32], [1.93, -3.46, 10.64], [1.93, -5.65, 11.11], [3.88, -7.04, 12.48], [-3.88, -9.29, 13.01], [-1.94, -11.93, 13.18], [1.94, -6.13, 13.35], [1.94, -8.38, 13.88], [-3.88, -9.72, 15.29], [1.94, -3.53, 15.82], [3.88, -6.17, 15.99], [-1.94, -8.81, 16.16], [-1.94, -11.06, 16.69], [1.94, -3.96, 18.1], [1.94, -6.21, 18.63], [-3.88, -8.85, 18.8], [-1.94, -11.49, 18.97], [-1.94, -13.74, 19.5], [1.94, -6.64, 20.91], [-1.94, -8.89, 21.45], [1.94, -3.08, 21.61], [3.88, -5.72, 21.78], [3.88, -7.98, 22.32], [-1.83, -9.32, 23.79], [-2.01, -11.53, 24.25], [1.9, -5.75, 24.38], [3.9, -8.37, 24.52], [-3.88, -10.64, 24.83], [-1.86, -11.96, 26.45], [3.69, -5.63, 26.87], [2.02, -8.84, 27.75], [-3.76, -9.72, 27.68], [1.89, -5.21, 28.23], [1.91, -10.2, 6.97], [1.92, -12.44, 7.5], [-0.01, -14.9, 7.76], [-0.08, -9.37, 7.8], [-0.02, -11.51, 8.3], [1.93, -12.75, 9.69], [-3.89, -6.6, 10.09], [1.97, -9.25, 10.32], [-0.01, -11.91, 10.64], [-0.01, -14.09, 11.11], [-3.88, -7.04, 12.48], [0.0, -9.29, 13.01], [1.94, -11.93, 13.18], [0.0, -14.57, 13.35], [0.0, -16.82, 13.88], [0.0, -9.72, 15.29], [0.0, -11.97, 15.82], [-3.88, -6.17, 15.99], [1.94, -8.81, 16.16], [1.94, -11.06, 16.69], [0.0, -12.4, 18.1], [0.0, -14.65, 18.63], [0.0, -8.85, 18.8], [1.94, -11.49, 18.97], [1.94, -13.74, 19.5], [0.0, -15.08, 20.91], [1.94, -8.89, 21.45], [0.0, -11.53, 21.61], [-3.88, -5.72, 21.78], [-3.88, -7.98, 22.32], [1.98, -9.36, 23.7], [2.04, -11.66, 24.35], [-0.05, -14.33, 24.45], [-3.87, -8.29, 24.58], [0.17, -10.7, 25.22], [2.18, -12.15, 26.55], [-4.1, -6.69, 27.62], [5.16, -8.11, 27.81], [0.11, -11.28, 27.32], [-0.8, -13.44, 28.45], [0.45, -3.76, 41.16], [-1.01, -2.35, 41.25], [-1.0, -2.36, 39.05], [0.45, -3.76, 39.05], [0.45, -3.76, 36.94], [-1.0, -2.35, 36.94], [-1.0, -2.36, 34.76], [0.46, -3.77, 34.84], [0.48, -3.82, 32.57], [-1.0, -2.37, 32.68], [-1.0, -2.35, 30.67], [0.45, -3.78, 30.55], [-2.46, -9.39, 41.16], [-3.92, -7.98, 41.25], [-3.92, -7.98, 39.05], [-2.46, -9.39, 39.05], [-2.46, -9.39, 36.94], [-3.92, -7.98, 36.94], [-3.92, -7.98, 34.79], [-2.46, -9.39, 34.82], [-2.49, -9.36, 32.66], [-3.92, -7.97, 32.71], [-3.92, -7.98, 30.27], [-2.47, -9.37, 30.72], [0.45, -0.94, 41.16], [4.82, -7.98, 41.25], [4.82, -7.98, 39.05], [0.45, -0.95, 39.05], [0.45, -0.95, 36.94], [4.82, -7.98, 36.94], [4.81, -7.98, 34.78], [0.45, -0.94, 34.82], [0.48, -0.92, 32.65], [4.8, -7.98, 32.68], [4.83, -7.99, 30.44], [0.44, -0.93, 30.68], [3.37, -9.39, 41.16], [1.9, -7.98, 41.25], [1.91, -7.98, 39.05], [3.37, -9.39, 39.05], [3.37, -9.39, 36.94], [1.91, -7.98, 36.94], [1.91, -7.97, 34.79], [3.36, -9.39, 34.81], [3.35, -9.33, 32.64], [1.91, -7.96, 32.67], [1.92, -8.05, 30.2], [3.37, -9.39, 30.64], [-2.46, -6.57, 41.16], [1.9, -13.61, 41.25], [1.91, -13.61, 39.05], [-2.46, -6.58, 39.05], [-2.46, -6.58, 36.94], [1.91, -13.61, 36.94], [1.91, -13.62, 34.77], [-2.46, -6.58, 34.83], [-2.44, -6.59, 32.6], [1.91, -13.61, 32.67], [1.9, -13.65, 30.53], [-2.44, -6.59, 30.65], [0.45, -15.02, 41.16], [-1.01, -13.61, 41.25], [-1.0, -13.61, 39.05], [0.45, -15.02, 39.05], [0.45, -15.02, 36.94], [-1.0, -13.61, 36.94], [-1.02, -13.62, 34.78], [0.45, -15.02, 34.83], [0.43, -15.03, 32.62], [-1.03, -13.62, 32.69], [-0.99, -13.59, 30.24], [0.42, -15.02, 30.69], [3.37, -6.57, 41.16], [1.9, -5.17, 41.25], [1.91, -5.17, 39.05], [3.37, -6.58, 39.05], [3.37, -6.58, 36.94], [1.91, -5.17, 36.94], [1.91, -5.18, 34.79], [3.36, -6.57, 34.88], [3.33, -6.55, 32.5], [1.9, -5.18, 32.68], [1.9, -5.16, 30.06], [3.34, -6.57, 30.53], [-2.46, -3.76, 41.16], [1.9, -10.8, 41.25], [1.91, -10.8, 39.05], [-2.46, -3.76, 39.05], [-2.46, -3.76, 36.94], [1.91, -10.8, 36.94], [1.91, -10.8, 34.76], [-2.46, -3.77, 34.82], [-2.43, -3.81, 32.64], [1.91, -10.81, 32.68], [1.91, -10.79, 30.64], [-2.46, -3.77, 30.6], [0.45, -12.2, 41.16], [-1.01, -10.8, 41.25], [-1.0, -10.8, 39.05], [0.45, -12.21, 39.05], [0.45, -12.21, 36.94], [-1.0, -10.8, 36.94], [-1.01, -10.81, 34.76], [0.45, -12.21, 34.82], [0.42, -12.24, 32.64], [-1.01, -10.81, 32.68], [-1.01, -10.77, 30.65], [0.45, -12.2, 30.61], [-2.46, -12.2, 41.16], [-3.92, -10.8, 41.25], [-3.92, -10.8, 39.05], [-2.46, -12.21, 39.05], [-2.46, -12.21, 36.94], [-3.92, -10.8, 36.94], [-3.92, -10.8, 34.77], [-2.47, -12.21, 34.84], [-2.5, -12.26, 32.58], [-3.93, -10.82, 32.68], [-3.92, -10.75, 30.51], [-2.48, -12.21, 30.58], [0.45, -9.39, 41.16], [-1.01, -7.98, 41.25], [-1.0, -7.98, 39.05], [0.45, -9.39, 39.05], [0.45, -9.39, 36.94], [-1.0, -7.98, 36.94], [-0.99, -7.97, 34.78], [0.46, -9.39, 34.81], [0.47, -9.33, 32.65], [-0.98, -7.97, 32.67], [-1.02, -8.02, 30.44], [0.46, -9.39, 30.66], [0.45, -6.57, 41.16], [-1.01, -5.17, 41.25], [-1.0, -5.17, 39.05], [0.45, -6.58, 39.05], [0.45, -6.58, 36.94], [-1.0, -5.17, 36.94], [-0.99, -5.18, 34.78], [0.46, -6.58, 34.88], [0.48, -6.55, 32.48], [-0.99, -5.18, 32.69], [-1.05, -5.16, 30.17], [0.46, -6.57, 30.5]], "largest_force_eV_per_A": 0.032}, "notes_on_the_results": {"warnings": ["The Fermi level has reached r²SCAN's own conduction band, whose carriers hold it back, so the barriers are less sure. The edges are read just behind the relaxed atoms.", "The joined cell has rearranged, moving an atom of Bi in Bi₂O₂Se by 1.4 Å, and another search could end elsewhere.", "The crystals have begun to react or mix, and the values include that. These atoms have lost at least half of their shortest bonds to their own crystal, and are bonded to the other: 2 Bi of Bi₂O₂Se (from O to Ti).", "The comparison with measurements had no search of the whole zone, and took every spin–orbit shift from r²SCAN, so it doesn't test how the edges of Bi₂O₂Se are found here."], "why_null": "Values of electron_barrier_eV, hole_barrier_eV, interface_dipole_eV and other_endings that aren't known to be sound are left out."}, "run_times": ["structure search with the learned potential PET-MAD and D3 (264 atoms): 444 s on 16 vCPUs (AMD EPYC).", "r²SCAN+rVV10 potentials and edges of a bulk crystal in our DFT code (5 atoms): 5 s on 16 vCPUs (AMD EPYC).", "HSE06 band edges of a bulk crystal in our DFT code (5 atoms): 6 s on 16 vCPUs (AMD EPYC).", "r²SCAN+rVV10 relaxation of a slab in our DFT code, 5 runs (120 to 264 atoms): 130 to 1,542 s each on 16 vCPUs (AMD EPYC, Intel Xeon).", "r²SCAN+rVV10 single point of a slab in our DFT code, 2 runs (264 atoms): 476 to 888 s each on 60 vCPUs (AMD EPYC, Intel Xeon).", "r²SCAN+rVV10 single point of a slab in our DFT code, 3 runs (120 to 144 atoms): 164 to 325 s each on 16 vCPUs (AMD EPYC).", "HSE06 band edges of Bi₂O₂Se, at listed points and over the zone, in our DFT code (5 atoms): 14 s on 16 vCPUs (AMD EPYC).", "HSE06 band edges of Bi₂O₂Se over the zone, without and with spin–orbit coupling, each started from r²SCAN, in our DFT code (5 atoms): 34 s on 16 vCPUs (Intel Xeon)."]}